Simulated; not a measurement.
{"material": "Fm-3m CoSi₂(110) on Fm-3m MnSe(100)", "family": "metals on semiconductors and insulators", "design": {"substrate": "MnSe", "film": "CoSi2", "fit": 1}, "method": "One abrupt interface between two stoichiometric slabs in vacuum, at 0 K, with the film strained to the substrate. Indices are on the axes of each space group's standard setting. Each crystal was relaxed beforehand in r²SCAN+rVV10 in VASP. The learned potential PET-MAD ranked its faces and endings, and with D3 chose the arrangement, and but for magnetic metals and some other magnets set the film's thinning and inner displacements and each slab's far face, which DFT holds as they are. r²SCAN+rVV10 in our DFT code (PAW, 480 eV, dipole correction) relaxed up to 6 Å on each side of the interface, and the same atoms of each slab alone, for up to three pairs of endings. The values are those of the pair with the highest work of separation less the cost of its two cuts, which is the potential's less what the bare slabs gain in DFT. Band edges are those of the unstrained bulk crystals in HSE06, plus any spin–orbit shift from r²SCAN in VASP, lined up by the atoms' potentials in each slab's middle, and followed to the interface along any field there.", "check_against_measurements": {"summary": "The barriers were compared with published measurements on 249 pairs, whatever face was measured and with a pair's two barriers related by its measured gap, and were 0.45 eV off for electrons and 0.53 for holes (root mean square), with the largest misses on wide gaps. Their differences between two substrates under one metal beat predicting none, though for electrons only narrowly without the gaps of over 5 eV, but those between two metals on one substrate didn't: they were 0.44 eV off against 0.38, though 70% of those measured at 0.2 eV or more had the right sign. The works were compared with those of 62 pairs, mostly from liquid drops on ceramics or glass and then raised by 28% (the median by which the solid metals' calculated surface energies exceed their liquids' measured surface tensions), and were 0.76 J/m² too high on average, most of all on nitrides, SiC and diamond, and their differences were worse than predicting none (1.04 against 0.54 J/m²). The dipole is unchecked. Where two metals' barriers were calculated to differ by 0.65 eV or more, the measured difference was typically a third of that, so a ranking of metals is the calculation's, and may not hold in real contacts. The 25 electron barriers that were calculated at 0.6 eV or less, with 1.5 eV or more for holes, were 0.5 eV too low on average. About a fifth of the library was added after this comparison: most of its magnets, ordered alloys and semimetals, every crystal of over 24 atoms, and those with Pr, Nd or a noble gas. Eleven electron barriers with those metals, seven of them Cr's, were then 0.77 eV off, or 0.43 without Cr on BN, which was 2.2 eV too low. Three more were stopped unfinished.", "properties": {"electron barrier": {"bar": "missed, with an error in a change of substrate of 0.63 eV, against a bar of 0.40 and 1.31 for predicting no change", "least_change_taken_as_resolved": "0.65 eV"}, "hole barrier": {"bar": "missed, with an error in a change of substrate of 0.80 eV, against a bar of 0.40 and 1.71 for predicting no change", "least_change_taken_as_resolved": "0.8 eV"}}, "failed": {"a barrier's change between two metals on one substrate": "an error of 0.44 eV, against a bar of 0.40 and 0.38 for predicting no change", "work of separation": "an error in a change of 1.04 J/m², against a bar of 0.45 and 0.54 for predicting no change"}}, "known_limit": "Against measurements of liquid metals on crystals with a gap, this method's works of separation did worse than predicting no change. They are those of ideal, clean faces, and can be many times the measured ones, above all on diamond, SiC and nitrides. Our DFT code often warns that a k-mesh, which is shifted off Γ, lacks the crystal's symmetry. For 107 bulk crystals with that warning, the HSE06 gaps were within 0.1 eV of VASP's. Its effect on the slabs is untested.", "warnings": ["HSE06 can miss a magnet's gap by over 1 eV. It makes those of iron(III)'s and chromium(III)'s oxides too wide, and those of manganese(II)'s compounds too narrow.", "Nothing tests how far the two crystals would react in time, or whether this interface could be grown. Other faces, endings or oxygen contents can give very different values."], "substrate": {"formula": "MnSe", "space_group": "Fm-3m", "lattice_lengths_A": [5.398, 5.398, 5.398], "face": "(100)", "cells_in_the_ending": 1, "outer_planes_before_relaxing": "Mn₂Se₂, Mn₂Se₂ at 2.7 Å", "on_the_relaxed_bare_face": "each element's outermost atom lies at a depth of 0.0 Å for Se and 0.3 Å for Mn", "space_group_note": "The group is that without the spins. The cell was relaxed in a magnetic order of lower symmetry.", "hse06_gap_eV": 2.2, "r2scan_rvv10_gap_without_spin_orbit_coupling_eV": 1.45, "spin_orbit_coupling_included": true, "bare_ionisation_energy_eV": 4.95, "bare_electron_affinity_eV": 2.76}, "film": {"formula": "CoSi2", "space_group": "Fm-3m", "lattice_lengths_A": [5.308, 5.308, 5.308], "face": "(110)", "cells_in_the_ending": 1, "outer_planes_before_relaxing": "CoSi₂, CoSi₂ at 1.9 Å", "on_the_relaxed_bare_face": "each element's outermost atom lies at a depth of 0.0 Å for Co and 0.1 Å for Si", "note": "The lattice lengths are the unstrained crystal's, and the bare levels the strained film's.", "bare_work_function_eV": 5.08}, "fit": "3 cells of CoSi₂(110) on 2 of MnSe(100), with [1-10] along [011], in 58.3 Å² and 135 atoms; the film is strained by +1.8% and −4.2% in the plane and +1.6% along its normal", "values": {"electron_barrier_eV": 1.48, "hole_barrier_eV": 0.72, "work_of_separation_J_per_m2": 1.18, "shortest_distance_across_A": 2.5, "interface_dipole_eV": 0.85}, "standard_errors": {}, "definitions": {"electron_barrier_eV": "The substrate's conduction edge less the Fermi level.", "hole_barrier_eV": "The Fermi level less the substrate's valence edge.", "work_of_separation_J_per_m2": "The energy to part the interface into two relaxed slabs, with the film still strained.", "shortest_distance_across_A": "The shortest distance between an atom of the substrate and one of the film.", "interface_dipole_eV": "How far joining raises the film's levels against the substrate's, from where a common vacuum level puts them."}, "search": ["the learned potential PET-MAD, with D3's dispersion, relaxed 32 placings, and has a work of separation of 0.96 J/m² for this one", "MnSe ends, before relaxing and in one cell of its face, in Mn₂Se₂, Mn₂Se₂ at 2.7 Å", "CoSi₂ ends, before relaxing and in one cell of its face, in CoSi₂, CoSi₂ at 1.9 Å", "the potential has no spin, and was given Mg in place of Mn"], "other_endings": [], "bonding": "shortest distance across 2.50 Å (Co–Se, the film's atom first); contacts within 1.17 times their covalent radii and 0.7 Å of both atoms' shortest: Co–Se 5.1 per nm² at 2.50–2.52 Å, Si–Mn 6.9 per nm² at 2.63–2.65 Å, Co–Mn 3.4 per nm² at 3.00–3.01 Å", "magnetism": ["bulk MnSe is antiferromagnetic, with 4.4 µB on Mn, which came lowest from 3 collinear starts in VASP's r²SCAN before it was relaxed, by 59 meV for each magnetic atom; longer and non-collinear orders weren't tried, and the real crystal's may differ", "in our DFT code's spheres, which differ from VASP's, its magnetic atoms nearest the interface have 4.2 to 4.3 µB on Mn, against 4.3 µB on Mn at the bare face; inside the slab they have 4.4 µB on Mn", "MnSe's cells are counted as magnetic ones, and its slab's moments needn't cancel", "MnSe's spin–orbit shifts are for one arbitrary direction of its spins", "with spins started as in the bulk, the joined cell has 0.0 µB, and its parts 0.0"], "moments_of_the_structures_atoms_bohr_magnetons": [4.36, 0.02, -4.36, -0.02, 4.38, -0.01, -4.38, 0.01, 4.36, 0.0, -4.36, -0.0, 4.35, -0.0, -4.35, 0.0, 4.35, 0.0, -4.35, 0.0, 4.36, -0.0, -4.35, -0.0, 4.35, 0.0, -4.37, 0.01, 4.33, -0.0, -4.25, -0.01, 4.19, 0.0, -4.21, -0.01, 4.36, 0.02, -4.36, -0.02, 4.38, -0.01, -4.38, 0.01, 4.36, 0.0, -4.36, -0.0, 4.35, -0.0, -4.35, 0.0, 4.35, 0.0, -4.35, 0.0, 4.35, 0.0, -4.35, 0.0, 4.37, 0.0, -4.35, 0.0, 4.32, 0.0, -4.38, -0.0, 4.26, -0.0, -4.27, 0.0, -0.01, -0.0, -0.0, -0.0, -0.0, -0.0, 0.0, -0.0, -0.0, 0.01, 0.0, -0.0, 0.02, 0.0, 0.0, -0.02, -0.0, -0.0, 0.04, -0.0, 0.02, 0.01, 0.0, 0.0, 0.0, 0.0, 0.0, 0.0, 0.0, 0.0, -0.0, 0.0, -0.0, -0.01, -0.0, -0.0, 0.0, 0.0, 0.0, -0.01, -0.02, -0.01, 0.0, 0.0, -0.0, -0.0, -0.0, 0.0, 0.0, 0.0, 0.0, 0.0, 0.0, -0.0, -0.01, 0.0, 0.0, 0.02, 0.0, -0.0, -0.0, 0.03, -0.03], "structure": {"cell_A": [[3.82, 0.0, 0.0], [0.0, 15.26, 0.0], [0.0, 0.0, 50.4]], "symbols": "Mn Se Mn Se Mn Se Mn Se Mn Se Mn Se Mn Se Mn Se Mn Se Mn Se Mn Se Mn Se Mn Se Mn Se Mn Se Mn Se Mn Se Mn Se Mn Se Mn Se Mn Se Mn Se Mn Se Mn Se Mn Se Mn Se Mn Se Mn Se Mn Se Mn Se Mn Se Mn Se Mn Se Mn Se Mn Se Mn Se Co Si Si Co Si Si Co Si Si Co Si Si Co Si Si Co Si Si Co Si Si Co Si Si Co Si Si Co Si Si Co Si Si Co Si Si Co Si Si Co Si Si Co Si Si Co Si Si Co Si Si Co Si Si Co Si Si Co Si Si Co Si Si", "substrate_atoms": 72, "positions_from_the_learned_potential_A": [[3.82, 7.61, 7.47], [1.91, 1.88, 7.25], [3.82, 3.79, 7.47], [1.91, 5.69, 7.25], [1.91, 1.88, 10.0], [3.82, 3.79, 10.11], [1.91, 5.7, 10.0], [3.82, 7.6, 10.11], [0.0, 3.79, 12.82], [1.91, 5.7, 12.82], [0.0, 7.6, 12.82], [1.91, 1.88, 12.82], [1.91, 5.7, 15.52], [0.0, 7.61, 15.52], [1.91, 1.88, 15.52], [0.0, 3.79, 15.52], [-0.0, 7.61, 18.22], [1.91, 1.89, 18.22], [0.0, 3.8, 18.22], [1.91, 5.7, 18.22], [1.91, 1.89, 20.91], [0.0, 3.8, 20.91], [1.91, 5.71, 20.91], [-0.0, 7.62, 20.91], [-0.0, 3.81, 23.61], [1.91, 5.71, 23.61], [-0.0, 7.62, 23.61], [1.91, 1.9, 23.61], [1.91, 5.69, 26.29], [0.01, 7.6, 26.47], [1.91, 1.9, 26.28], [3.82, 3.86, 26.31], [3.79, 0.1, 29.02], [1.88, 1.9, 28.85], [3.79, 3.71, 29.01], [1.9, 5.6, 29.37], [3.82, 15.24, 7.47], [1.91, 9.51, 7.25], [3.82, 11.42, 7.47], [1.91, 13.32, 7.25], [1.91, 9.51, 10.0], [3.82, 11.42, 10.11], [1.91, 13.33, 10.0], [3.82, 15.23, 10.11], [-0.0, 11.42, 12.82], [1.91, 13.32, 12.82], [-0.0, 15.23, 12.82], [1.91, 9.51, 12.82], [1.91, 13.33, 15.52], [-0.0, 15.24, 15.52], [1.91, 9.51, 15.52], [-0.0, 11.42, 15.52], [-0.0, 15.24, 18.22], [1.91, 9.52, 18.22], [-0.0, 11.43, 18.22], [1.91, 13.33, 18.22], [1.91, 9.52, 20.91], [-0.0, 11.43, 20.91], [1.91, 13.34, 20.91], [-0.0, 15.25, 20.91], [-0.0, 11.44, 23.61], [1.91, 13.34, 23.61], [-0.0, 15.25, 23.61], [1.91, 9.53, 23.61], [1.91, 13.38, 26.28], [3.82, 15.2, 26.32], [1.92, 9.53, 26.38], [0.01, 11.46, 26.47], [3.77, 7.58, 29.21], [1.85, 9.53, 29.22], [3.76, 11.48, 29.21], [1.9, 13.46, 29.38], [2.15, 14.63, 43.15], [0.24, 13.35, 43.11], [0.24, 10.81, 43.11], [0.25, 12.08, 41.2], [2.16, 10.81, 41.29], [2.16, 13.36, 41.29], [2.16, 14.62, 39.39], [0.25, 13.36, 39.33], [0.25, 10.8, 39.33], [0.25, 12.08, 37.46], [2.16, 10.81, 37.46], [2.16, 13.35, 37.46], [2.16, 14.65, 35.53], [0.25, 13.38, 35.6], [0.25, 10.78, 35.63], [0.25, 12.05, 33.79], [2.16, 10.79, 33.63], [2.16, 13.33, 33.66], [2.16, 14.5, 31.64], [0.24, 13.27, 31.91], [0.23, 10.82, 31.89], [2.15, 9.54, 43.15], [0.24, 8.27, 43.11], [0.24, 5.72, 43.11], [0.25, 7.0, 41.2], [2.16, 5.72, 41.29], [2.16, 8.27, 41.29], [2.16, 9.54, 39.39], [0.25, 8.27, 39.33], [0.25, 5.71, 39.33], [0.25, 6.99, 37.46], [2.16, 5.72, 37.46], [2.16, 8.26, 37.46], [2.16, 9.54, 35.54], [0.25, 8.29, 35.63], [0.25, 5.69, 35.6], [0.25, 7.03, 33.79], [2.16, 5.74, 33.66], [2.16, 8.29, 33.63], [2.14, 9.54, 31.68], [0.23, 8.25, 31.89], [0.24, 5.81, 31.91], [2.15, 4.45, 43.15], [0.24, 3.18, 43.11], [0.24, 0.64, 43.11], [0.25, 1.91, 41.2], [2.16, 0.63, 41.29], [2.16, 3.18, 41.29], [2.16, 4.45, 39.39], [0.25, 3.19, 39.33], [0.25, 0.63, 39.33], [0.25, 1.91, 37.46], [2.16, 0.64, 37.46], [2.16, 3.18, 37.46], [2.16, 4.43, 35.53], [0.25, 3.17, 35.55], [0.25, 0.65, 35.55], [0.25, 1.91, 33.61], [2.16, 0.59, 33.57], [2.16, 3.22, 33.57], [2.15, 4.58, 31.64], [0.24, 3.25, 31.82], [0.24, 0.56, 31.82]], "relaxed_positions_A": [[3.82, 7.61, 7.47], [1.91, 1.88, 7.25], [3.82, 3.79, 7.47], [1.91, 5.69, 7.25], [1.91, 1.88, 10.0], [3.82, 3.79, 10.11], [1.91, 5.7, 10.0], [3.82, 7.6, 10.11], [0.0, 3.79, 12.82], [1.91, 5.7, 12.82], [0.0, 7.6, 12.82], [1.91, 1.88, 12.82], [1.91, 5.7, 15.52], [0.0, 7.61, 15.52], [1.91, 1.88, 15.52], [0.0, 3.79, 15.52], [0.0, 7.61, 18.22], [1.91, 1.89, 18.22], [0.0, 3.8, 18.22], [1.91, 5.7, 18.22], [1.91, 1.89, 20.91], [0.0, 3.8, 20.91], [1.91, 5.71, 20.91], [0.0, 7.62, 20.91], [0.0, 3.81, 23.61], [1.91, 5.71, 23.61], [0.0, 7.62, 23.61], [1.91, 1.9, 23.61], [1.91, 5.7, 26.35], [0.01, 7.6, 26.44], [1.9, 1.91, 26.25], [3.8, 3.87, 26.32], [3.76, 0.14, 29.16], [1.84, 1.9, 28.77], [3.76, 3.68, 29.14], [1.89, 5.63, 29.27], [3.82, 15.24, 7.47], [1.91, 9.51, 7.25], [3.82, 11.42, 7.47], [1.91, 13.32, 7.25], [1.91, 9.51, 10.0], [3.82, 11.42, 10.11], [1.91, 13.33, 10.0], [3.82, 15.23, 10.11], [0.0, 11.42, 12.82], [1.91, 13.32, 12.82], [0.0, 15.23, 12.82], [1.91, 9.51, 12.82], [1.91, 13.33, 15.52], [0.0, 15.24, 15.52], [1.91, 9.51, 15.52], [0.0, 11.42, 15.52], [0.0, 15.24, 18.22], [1.91, 9.52, 18.22], [0.0, 11.43, 18.22], [1.91, 13.33, 18.22], [1.91, 9.52, 20.91], [0.0, 11.43, 20.91], [1.91, 13.34, 20.91], [0.0, 15.25, 20.91], [0.0, 11.44, 23.61], [1.91, 13.34, 23.61], [0.0, 15.25, 23.61], [1.91, 9.53, 23.61], [1.91, 13.37, 26.32], [3.8, 15.2, 26.31], [1.92, 9.53, 26.38], [0.01, 11.46, 26.45], [3.73, 7.61, 29.27], [1.86, 9.53, 29.1], [3.73, 11.46, 29.25], [1.89, 13.45, 29.29], [2.16, 14.63, 43.1], [0.25, 13.36, 43.06], [0.25, 10.81, 43.06], [0.25, 12.09, 41.15], [2.16, 10.81, 41.24], [2.16, 13.36, 41.24], [2.16, 14.63, 39.34], [0.26, 13.37, 39.28], [0.26, 10.81, 39.28], [0.26, 12.08, 37.41], [2.17, 10.81, 37.41], [2.17, 13.35, 37.41], [2.17, 14.65, 35.48], [0.25, 13.38, 35.53], [0.25, 10.79, 35.55], [0.27, 12.06, 33.69], [2.18, 10.78, 33.55], [2.17, 13.35, 33.61], [2.18, 14.5, 31.54], [0.27, 13.26, 31.82], [0.24, 10.83, 31.79], [2.16, 9.54, 43.1], [0.25, 8.27, 43.06], [0.25, 5.73, 43.06], [0.25, 7.0, 41.15], [2.16, 5.73, 41.24], [2.16, 8.28, 41.24], [2.16, 9.54, 39.34], [0.26, 8.28, 39.28], [0.26, 5.72, 39.28], [0.26, 7.0, 37.41], [2.17, 5.73, 37.41], [2.17, 8.27, 37.41], [2.16, 9.54, 35.49], [0.25, 8.28, 35.55], [0.25, 5.7, 35.54], [0.27, 7.02, 33.69], [2.17, 5.72, 33.6], [2.17, 8.29, 33.56], [2.15, 9.54, 31.58], [0.24, 8.25, 31.79], [0.26, 5.81, 31.82], [2.16, 4.46, 43.1], [0.25, 3.19, 43.06], [0.25, 0.64, 43.06], [0.25, 1.91, 41.15], [2.16, 0.64, 41.24], [2.16, 3.19, 41.24], [2.16, 4.46, 39.34], [0.26, 3.19, 39.28], [0.26, 0.63, 39.28], [0.26, 1.91, 37.41], [2.17, 0.64, 37.41], [2.17, 3.18, 37.41], [2.16, 4.43, 35.48], [0.26, 3.16, 35.48], [0.26, 0.66, 35.48], [0.26, 1.91, 33.53], [2.17, 0.59, 33.51], [2.17, 3.23, 33.51], [2.18, 4.58, 31.54], [0.24, 3.24, 31.73], [0.25, 0.57, 31.74]], "largest_force_eV_per_A": 0.061}, "run_times": ["structure search with the learned potential PET-MAD and D3 (135 atoms): 127 s on 16 vCPUs (Intel Xeon).", "r²SCAN+rVV10 potentials and edges of a bulk crystal in our DFT code (4 atoms): 10 s on 16 vCPUs (AMD EPYC).", "HSE06 band edges of a bulk crystal in our DFT code (4 atoms): 18 s on 16 vCPUs (AMD EPYC).", "r²SCAN+rVV10 relaxation of a slab in our DFT code, 3 runs (63 to 135 atoms): 108 to 2,057 s each on 16 vCPUs (AMD EPYC).", "r²SCAN+rVV10 single point of a slab in our DFT code (135 atoms): 382 s on 60 vCPUs (Intel Xeon).", "r²SCAN+rVV10 single point of a slab in our DFT code, 2 runs (63 to 72 atoms): 52 to 191 s each on 16 vCPUs (AMD EPYC)."]}